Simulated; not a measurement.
{"series": "Adsorption of compounds of Al on bare AlN(10-10), beyond DFT", "what_changes": "the ligands", "about": "These values are gathered from the members' own records, and the series may have further members that aren't given here. A pair of members is compared in the methods that have both. The methods disagree on it if two put it in opposite orders, each by more than any stated margin, and it's otherwise too close to tell if one is within that margin. Signs are counted likewise. A percentage is null where the mean size is within the margin. Agreement between methods doesn't show that they're right.", "quantities": [{"quantity": "adsorption energy, in eV", "methods_and_checks": ["Plane-wave PAW DFT, with one adsorbate in a periodic slab's cell. A learned potential proposed the poses, r²SCAN+rVV10 relaxed the best, and the other functionals took its lowest structure, which they relaxed again on metals and left as it was elsewhere, so another form may be lower in them. Each value is for the lowest structure found in which the adsorbate stays whole, counted from the clean slab and the free adsorbate, and is negative for binding. A member that reacted in every start, or in effect in its lowest structure, is missing. Reactions weren't searched for and no barrier was calculated, so a member with no remark on a lower product may be only metastable too. Members can also differ in their cell, as each one's coverage shows, and unlike surfaces in their slab's thickness and in how fully they're ended. The methods beyond DFT are single points on r²SCAN+rVV10's structures. The RPA takes the whole slab and PBEsol's orbitals, and rSE adds renormalised single excitations. A CCSD(T)-corrected value is RPA+rSE's on the slab, or failing that r²SCAN+rVV10's, plus CCSD(T)'s difference from it on a capped cluster."], "members": [{"member": "AlCl3", "note": "1.1 per nm²; Al bonded to the surface's Al at 2.44 Å; counted from the monomer, though its vapour can be largely dimers; the search also met a lower product of a reaction, at -4.37 eV in r²SCAN+rVV10; in r²SCAN+rVV10 its class is unchecked against measurements; in RPA+rSE its class is unchecked against measurements", "RPA+rSE": -4.05, "RPA": -3.81, "r²SCAN+rVV10": -4.28, "rev-vdW-DF2": -3.97, "RPBE-D3": -3.9, "HSE06-D3": -4.66, "ωB97M-V": -4.4}, {"member": "AlMe2Cl", "note": "1.1 per nm²; Al bonded to the surface's N at 1.82 Å; counted from the monomer, though its vapour can be largely dimers; the search also met a lower product of a reaction, at -3.80 eV in r²SCAN+rVV10; in r²SCAN+rVV10 its class is unchecked against measurements; in RPA+rSE its class is unchecked against measurements", "RPA+rSE": -3.22, "RPA": -3.06, "r²SCAN+rVV10": -3.48, "rev-vdW-DF2": -3.13, "RPBE-D3": -3.1, "HSE06-D3": -3.73, "ωB97M-V": -3.51}, {"member": "AlMe3", "note": "1.1 per nm²; Al bonded to the surface's N at 1.89 Å; counted from the monomer, though its vapour can be largely dimers; the search also met a lower product of a reaction, at -3.50 eV in r²SCAN+rVV10; in r²SCAN+rVV10 its class is unchecked against measurements; in RPA+rSE its class is unchecked against measurements", "RPA+rSE": -2.78, "RPA": -2.65, "r²SCAN+rVV10": -3.02, "rev-vdW-DF2": -2.71, "RPBE-D3": -2.7, "HSE06-D3": -3.25, "ωB97M-V": -3.05}], "agreement": {"margin": 0.05, "all methods": {"on_each_member's_sign": {"agree": 3, "disagree": 0}, "on_each_pair's_order": {"agree": 3, "disagree": 0}}, "RPA against RPA+rSE": {"on_each_member's_sign": {"agree": 3, "disagree": 0}, "on_each_pair's_order": {"agree": 3, "disagree": 0}, "mean_difference": 0.177, "mean_absolute_difference_as_percent_of_the_mean_size": 5.3, "mean_absolute_difference_in_changes_between_members_as_percent_of_their_mean_size": 8.7}, "r²SCAN+rVV10 against RPA+rSE": {"on_each_member's_sign": {"agree": 3, "disagree": 0}, "on_each_pair's_order": {"agree": 3, "disagree": 0}, "mean_difference": -0.243, "mean_absolute_difference_as_percent_of_the_mean_size": 7.3, "mean_absolute_difference_in_changes_between_members_as_percent_of_their_mean_size": 2.4}, "rev-vdW-DF2 against RPA+rSE": {"on_each_member's_sign": {"agree": 3, "disagree": 0}, "on_each_pair's_order": {"agree": 3, "disagree": 0}, "mean_difference": 0.08, "mean_absolute_difference_as_percent_of_the_mean_size": 2.4, "mean_absolute_difference_in_changes_between_members_as_percent_of_their_mean_size": 1.6}, "RPBE-D3 against RPA+rSE": {"on_each_member's_sign": {"agree": 3, "disagree": 0}, "on_each_pair's_order": {"agree": 3, "disagree": 0}, "mean_difference": 0.117, "mean_absolute_difference_as_percent_of_the_mean_size": 3.5, "mean_absolute_difference_in_changes_between_members_as_percent_of_their_mean_size": 5.5}, "HSE06-D3 against RPA+rSE": {"on_each_member's_sign": {"agree": 3, "disagree": 0}, "on_each_pair's_order": {"agree": 3, "disagree": 0}, "mean_difference": -0.53, "mean_absolute_difference_as_percent_of_the_mean_size": 15.8, "mean_absolute_difference_in_changes_between_members_as_percent_of_their_mean_size": 11.0}, "ωB97M-V against RPA+rSE": {"on_each_member's_sign": {"agree": 3, "disagree": 0}, "on_each_pair's_order": {"agree": 3, "disagree": 0}, "mean_difference": -0.303, "mean_absolute_difference_as_percent_of_the_mean_size": 9.1, "mean_absolute_difference_in_changes_between_members_as_percent_of_their_mean_size": 6.3}}}]}